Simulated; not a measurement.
{"formula": "RbGd(NH2)4", "space_group": "C2/c", "property": "band gap", "method": {"name": "HSE06, without phonons or spin–orbit coupling", "program": "dft", "known_error": "In our tests on 150 semiconductors to which it gave 1 to 4 eV, HSE06 missed the measured gap by 0.3 eV on average, and was up to about 1 eV too narrow in ionic ones."}, "notes": ["HSE06 with spin–orbit coupling isn't set up here for magnets.", "Coordinates of k are in the reciprocal axes of the conventional cell.", "The remaining notes are on the crystal's structure and ground state.", "r²SCAN can choose the wrong magnetic order, or give one to a crystal that really has none."], "values": {"band_gap_eV": 4.0, "gap_type": "indirect", "valence_top_at": "zone-boundary point k = (0, 1, 0)", "conduction_bottom_at": "Γ", "least_direct_gap_eV": 4.09, "least_direct_gap_at": "Γ", "band_gap_with_spin_orbit_eV": null}, "structure": {"cell": {"a": 7.322, "b": 17.286, "c": 5.907, "beta": 116.94}, "sites": [["Rb", "4e", 0, 0.1925, 0.25], ["Gd", "4e", 0, 0.433, 0.25], ["N", "8f", 0.207, 0.4565, 0.6999], ["N", "8f", 0.2086, 0.3377, 0.1868], ["H", "8f", 0.1494, 0.0206, 0.2286], ["H", "8f", 0.1485, 0.1462, 0.7841], ["H", "8f", 0.1532, 0.3086, 0.0183], ["H", "8f", 0.2087, 0.4214, 0.8399]], "relaxed_in": "r²SCAN", "starting_structure": "a guess, made by putting other elements into another crystal's structure, and relaxing or resizing it with learned potentials"}, "ground_state": {"method": "r²SCAN", "program": "dft", "energy_above_hull_meV_per_atom": 0, "band_gap_eV": 3.08, "magnetic_order": "antiferromagnetic"}, "run_times": {"this_property": ["HSE06 single point with band energies (28 atoms, 20 k-points, bands at 5 k-points, spin-polarised): 35 s on 16 vCPUs (AMD EPYC)."]}}